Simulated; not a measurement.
{"property": "local vibrational modes of a defect", "host": "zinc-blende GaAs", "formula": "GaAs", "defect": "B on a site of Ga paired with a vacancy of As", "symbol": "B_Ga–v_As", "charge": "+1", "space_group_of_the_host": "F-43m", "series": ["Local modes of B on a site of Ga paired with another defect, in zinc-blende GaAs", "Local modes of B_Ga–v_As in zinc-blende GaAs, by charge", "Local modes of B_Ga–v_As(+1) across hosts"], "method": "Every value is calculated by DFT, and not measured, in the plane-wave PAW program VASP 6.6.1, and is in the meta-GGA r²SCAN unless it's under another method's name. The cell has 64 sites, on the lattice of r²SCAN in our DFT code, with a shifted 2×2×2 k-mesh, a cutoff of 500 eV and the PAW files As_GW, B_GW and Ga_d_GW. Its charge has a uniform background, and its forces no correction for that. Each run began with a rough one in PBEsol, from neutral atoms, whose mismatch in charge can set off a BRMIX warning there. The form and spin that it starts from were the lowest at this charge in HSE06, in a search of many sites, shapes and spins in our DFT code, on an earlier build, in which this charge is stable for some Fermi levels. That leaves out states whose carrier spreads into the host's bands. Such a search misses a lower form in about 4% of cases. r²SCAN relaxed that start, and moved the light atom (B#1) by ±0.02 Å along three axes. The other force constants began as the perfect supercell's in r²SCAN, with guessed springs for new bonds. Those that a local mode needs were then calculated, by further moves along it, until at least 95% of it lay along calculated moves. That analysis is by our own code. To compare methods, r²SCAN, the screened hybrid HSE06 and the GGAs PBEsol and RPBE were each set to relax the defect in a cell of 64 sites with one k-point, and to move it there along the highest of those modes, up to three (only the highest of a degenerate set), allowing for a small change in their shape. All keep that one lattice. Each method's own would change its values. There is no dispersion term, spin–orbit coupling, temperature or zero-point expansion of the lattice.", "lab_check": "For modes of heavier atoms, r²SCAN passed a check against 45 measured lines in semiconductors, with none in an oxide. It found no mode for one. Its harmonic values of the rest were 2.0% off on average and 9% at worst, and its changes between defects in one host were 8% off, with the right sign in 269 of the 270 that were over 3%. HSE06 was about 2% off, and PBEsol and RPBE 3 to 4% too low. Over both H and heavier atoms, 45 isotope shifts were 4.6% off. Most of the measured lines were read in abstracts, reviews and tables, and no mode in a gap of the host's bands was among them.", "known_error": "No larger cell was tried in this host. In silicon, a cell of this size with this k-mesh mostly gave wavenumbers up to 3% lower than one of 216 sites, and another structure for H beside Pt or Ag. Harder PAW files at 950 eV changed 115 defects' modes by 0.5% on average and 7% at most. Moving every atom changed three defects' by at most 0.2%. A mode near a band's edge can count as local in one cell and not in another, and one can be missed if it's weakly localised, above all in a gap, or if it lies mostly on a displaced neighbour. Under 1,000 cm⁻¹ HSE06's values, which come from its forces, are now and then rough. ", "definitions": "A local mode here lies outside the perfect crystal's phonon bands (over 1% above their top, or in a gap and 2.5% clear of them), and has at least 30% of its kinetic energy on the light atoms and their neighbours. The defect's other atoms may have modes of their own, which are given apart, and only where they were calculated and lie over 2% above the bands. The point group is that of the atoms within about 3 Å of the defect, to 0.05 Å. Modes that it makes degenerate are given as one, at their mean, since the cell's shape and its k-points can split them, and can lower the point group too. Wavenumbers are harmonic unless they're called anharmonic, and are for each element's commonest isotope. Whether a mode shows in infrared absorption or Raman scattering isn't calculated. A light atom's force constants and own wavenumbers are with every other atom held, along its three principal axes, and aren't lines of a spectrum. Its quartiles are those of the wavenumbers among which its kinetic energy along that axis is shared once all atoms move. Inside the host's bands these are rough, since they rest mostly on the perfect crystal's force constants, and are no sharp lines. A small v is a vacancy.", "structure_in_r²SCAN": {"shape": "One B lies 0.63 Å from a 4-fold site of Ga, with 3 As at 2.06 Å. A 4-fold site of As is empty, 3.09 Å from the B.", "point_group": "Cs", "atoms_Å": {"B#1": "0.000 0.000 0.000", "As#2": "1.574 -0.938 -0.941", "As#3": "-0.941 -0.938 1.574", "As#4": "-0.939 1.575 -0.940"}, "largest_force_left_eV/Å": 0.006}, "electrons_in_r²SCAN": {"net_spin_μB": 0, "least_gap_within_one_spin_at_the_k_point_eV": 1.05, "energies_of_other_net_spins_above_it_unrelaxed_with_64_sites_and_one_k_point_eV": {"2 μB": 1.32}}, "top_of_the_host's_phonon_bands_in_r²SCAN": "285 cm⁻¹, from the force constants of a perfect cell of 216 sites. Those lack the long-range field of the longest longitudinal optical waves, which may lie higher, or in a gap. Without that field a gap among the optical bands can also close, and a mode in it then isn't listed.", "local_modes": [{"r²SCAN_wavenumber_cm⁻¹": 613, "degeneracy": 1, "lies": "115% above the host's phonon bands", "shares_of_its_kinetic_energy": {"B#1": 0.93, "As#2": 0.03, "As#3": 0.03}, "moves_for_a_longest_of_1": {"B#1": "-0.71 0.00 0.71", "As#2": "0.06 -0.02 -0.04", "As#3": "0.04 0.02 -0.06"}, "changes_of_bonds_with_those_moves": {"B#1–As#2": 0.93, "B#1–As#3": -0.93}, "direction_of_B#1's_move": "0° from a ⟨110⟩ direction", "isotopes_in_r²SCAN": [{"change": "¹⁰B in place of ¹¹B at B#1", "wavenumber_cm⁻¹": 641, "shift_cm⁻¹": 27.7}], "by_method_with_64_sites_and_one_k_point_cm⁻¹": {"r²SCAN": 621, "HSE06": 637, "PBEsol": 628, "RPBE": 642}, "methods'_range_as_%_of_their_mean": 3.3}, {"r²SCAN_wavenumber_cm⁻¹": 609, "degeneracy": 1, "lies": "114% above the host's phonon bands", "shares_of_its_kinetic_energy": {"B#1": 0.93, "As#4": 0.04}, "moves_for_a_longest_of_1": {"B#1": "0.41 -0.81 0.41", "As#4": "-0.03 0.07 -0.03"}, "changes_of_bonds_with_those_moves": {"B#1–As#2": -0.54, "B#1–As#3": -0.54, "B#1–As#4": 1.08}, "direction_of_B#1's_move": "19° from a ⟨111⟩ direction", "isotopes_in_r²SCAN": [{"change": "¹⁰B in place of ¹¹B at B#1", "wavenumber_cm⁻¹": 637, "shift_cm⁻¹": 27.5}], "by_method_with_64_sites_and_one_k_point_cm⁻¹": {"r²SCAN": 604, "HSE06": 617, "PBEsol": 611, "RPBE": 624}, "methods'_range_as_%_of_their_mean": 3.2}, {"r²SCAN_wavenumber_cm⁻¹": 368, "degeneracy": 1, "lies": "29% above the host's phonon bands", "shares_of_its_kinetic_energy": {"B#1": 0.92, "As#2": 0.02, "As#3": 0.02}, "moves_for_a_longest_of_1": {"B#1": "0.57 0.58 0.58", "As#2": "-0.02 -0.04 -0.04", "As#3": "-0.04 -0.04 -0.02", "As#4": "-0.04 -0.03 -0.04"}, "changes_of_bonds_with_those_moves": {"B#1–As#2": 0.1, "B#1–As#3": 0.1}, "direction_of_B#1's_move": "0° from a ⟨111⟩ direction", "isotopes_in_r²SCAN": [{"change": "¹⁰B in place of ¹¹B at B#1", "wavenumber_cm⁻¹": 385, "shift_cm⁻¹": 16.5}], "by_method_with_64_sites_and_one_k_point_cm⁻¹": {"r²SCAN": 370, "HSE06": 368, "PBEsol": 342, "RPBE": 336}, "methods'_range_as_%_of_their_mean": 9.4}], "light_atoms_in_r²SCAN": [{"atom": "B#1", "neighbours_Å": {"As#2": 2.06, "As#3": 2.06, "As#4": 2.061}, "principal_axes": [{"axis": "0.71 0.00 -0.71", "force_constant_eV/Å²": 14.2, "own_wavenumber_cm⁻¹": 592, "quartiles_cm⁻¹": [610, 610, 610]}, {"axis": "0.41 -0.81 0.41", "force_constant_eV/Å²": 14.0, "own_wavenumber_cm⁻¹": 588, "quartiles_cm⁻¹": [610, 610, 610]}, {"axis": "0.57 0.58 0.57", "force_constant_eV/Å²": 5.15, "own_wavenumber_cm⁻¹": 357, "quartiles_cm⁻¹": [370, 370, 370]}]}], "bonds_by_method_with_64_sites_and_one_k_point_Å": {"mean from B#1 to As#2, As#3 and As#4": {"r²SCAN": 2.057, "HSE06": 2.055, "PBEsol": 2.054, "RPBE": 2.05}}, "host_crystal": {"primitive_cell_Å": ["2.8340 -2.8341 0.0000", "-2.8340 0.0000 -2.8340", "2.8340 2.8341 0.0000"], "supercell_matrices": {"64 sites": [[2, 4, 2], [2, 0, 2], [2, 0, -2]]}}, "run_times": ["r²SCAN relaxation, force constants and local modes, in VASP, in the small cell, on a 2×2×2 k-mesh (63 atoms): 2,828 s on 32 vCPUs (AMD EPYC).", "r²SCAN relaxation and displacements, in VASP, in the small cell (63 atoms): 1,212 s on 16 vCPUs (AMD EPYC).", "HSE06 relaxation and displacements, in VASP, in the small cell (63 atoms): 1,982 s on 32 vCPUs (AMD EPYC).", "PBEsol relaxation and displacements, in VASP, in the small cell (63 atoms): 302 s on 16 vCPUs (AMD EPYC).", "RPBE relaxation and displacements, in VASP, in the small cell (63 atoms): 421 s on 16 vCPUs (AMD EPYC).", "r²SCAN single point at another spin, in VASP, in the small cell (63 atoms): 123 s on 32 vCPUs (AMD EPYC)."]}